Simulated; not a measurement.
{"title": "Diffusion of Br through Ru₂Al₃, as an interstitial", "series": ["Br in intermetallic compounds, between the sites", "Light impurities in Ru₂Al₃, between the sites"], "method": "Plane-wave PAW DFT in VASP 6.6.1, in a neutral periodic cell of the ideal crystal, of fixed size, with no spin–orbit coupling. The supercells have no spin, though PBEsol tested the guest's main structures for a moment. The learned potentials PET-MAD-S 1.6 and PET-OMat-S 1.0 proposed structures and shaped the optimiser's steps, and give none of the values. r²SCAN relaxed them with quicker settings: a coarse 2×2×2 k-mesh, a smearing of 0.2 eV, a cutoff of 400 eV, and softer PAW datasets, some with fewer semicore shells. Those also gave the guest's force constants, by central differences with the host held still. Its final energies are single points at 500 eV, with the recommended or harder datasets, on a 5×5×5 mesh in the coarse mesh's density (Harris's energy), extrapolated from a smearing of 0.1 eV to none. For those each structure was given any symmetry that it had within 0.1 Å, and stretched to those datasets' lattice, which was relaxed at 800 eV. r²SCAN+rVV10, PBEsol and RPBE gave single points at those structures on the coarse mesh, stretched to each one's own lattice (for r²SCAN+rVV10 only to first order, by the pressure), and take r²SCAN's correction for the mesh and its force constants. Each relaxed its own gases and elements.", "search": "Between them the potentials found 14 forms and tried 68 paths. r²SCAN's runs on those that could matter numbered 17 for single points, 1 for relaxations and 6 for searches for saddles. Each new saddle that converged was followed down to its ends. Twenty random cases were searched again, harder and from another seed but with the same potentials. They gave no path that was over 0.02 eV (1%) lower. The guest may push out a host atom that stays near, but the crystal has no other defect. In a real film, grain boundaries are often much faster than the lattice.", "definitions": "A migration barrier is the highest saddle of the lowest path found on which the guest can travel without end in those directions, over its lowest form. Directions are on the conventional cell's three axes. The diffusivity is a lone interstitial's, from harmonic transition-state theory for each hop found, summed over the crystal's network of them. It counts only the guest's own vibrations, and leaves out the host's, tunnelling, recrossing, expansion, melting and changes of phase. The theory fails where a barrier is under a few kT, and an error of 0.1 eV is 0.75 decades at 400 °C. The activation energy and D₀ are those of the tangent to ln D against 1/kT. The permeability is the interstitials' steady flux times a film's thickness, with 1 bar of each named gas on one side and no guest on the other. It assumes a dilute solution, surfaces in equilibrium with the gases, and that no compound of the guest forms, so under a reactive gas it's only a coefficient, to be scaled down to the guest's real activity. A relaxation volume is the defect's swelling of the crystal at a fixed shape: the rise in the cell's pressure times its volume, over the bulk modulus for an even scaling of the perfect crystal. A free crystal's can differ much where the crystal is anisotropic or its atoms shift under pressure, and a small one even in sign. The strain energy is roughly what the even swelling would release, and hasn't been taken off.", "known_errors": "We found no sound measurement for this sort of guest and host, so these values are unchecked. In tests, a still finer mesh moved barriers by up to 0.04 eV (3%) in eight cases, harder datasets at 600 eV by up to 0.01 eV (1%) in six, and a self-consistent density by as much in five. The fine mesh's own correction can be 0.2 eV (about 10%), so the path that the coarse one chose may not be quite the lowest. The cell's size wasn't tested. Relaxation volumes come from the coarse mesh, and were up to 12% off for five interstitials, and probably about 20% for copper's vacancy, though one doubtful test gave 50%. A hop that seemed to lie well under the highest had only one single point, which can miss its top.", "doubts": ["Some of these results are doubtful; see the notes after them."], "host": {"name": "Ru₂Al₃", "structure": "Os₂Al₃ type", "space_group": "I4/mmm (139)", "r²SCAN lattice constants, Å": [3.077, 3.077, 14.277], "r²SCAN bulk modulus, under a uniform stretch with no relaxation, GPa": 199, "supercell": "125 sites, about 13 Å or more from their images", "formation energy, eV per atom": {"r²SCAN": -0.78, "r²SCAN+rVV10": -0.76, "PBEsol": -0.67, "RPBE": -0.68}, "r²SCAN mean Bader charges, e": {"Ru": -2.85, "Al": 1.9}}, "traps": "In r²SCAN, the Al vacancy binds this guest by 6.04 eV. In r²SCAN, the Ru vacancy binds this guest by 4.50 eV. That vacancy isn't a plain one: with the guest a host atom takes another element's site. With vacancies in equilibrium, r²SCAN has at most about 10^-21 of the guests as interstitials at 400 °C. So a measured diffusivity would be that much lower, unless the guest moves faster with vacancies, which wasn't calculated. Such traps lower the effective diffusivity, but not the steady permeation by interstitials.", "values": {"migration barrier within the (0 0 1) plane, eV": {"static": {"r²SCAN": 2.18, "r²SCAN+rVV10": 2.19, "PBEsol": 2.01, "RPBE": 1.91}, "with zero-point energies": {"r²SCAN": 2.17, "r²SCAN+rVV10": 2.17, "PBEsol": 2.01, "RPBE": 1.9}}, "migration barrier in all three dimensions, eV": {"static": {"r²SCAN": 3.19, "r²SCAN+rVV10": 3.21, "PBEsol": 2.98, "RPBE": 2.82}, "with zero-point energies": {"r²SCAN": 3.18, "r²SCAN+rVV10": 3.2, "PBEsol": 2.97, "RPBE": 2.81}}, "agreement": "r²SCAN, r²SCAN+rVV10, PBEsol and RPBE put the lowest static barrier from 1.91 to 2.19 eV, a spread of 13% of r²SCAN's value.", "diffusivity in the fastest direction": {"direction, in r²SCAN at 400 °C": "within the (0 0 1) plane", "log₁₀ D, with D in m²/s": {"100 °C": {"r²SCAN": -35.5, "r²SCAN+rVV10": -35.6, "PBEsol": -33.7, "RPBE": -32.0}, "400 °C": {"r²SCAN": -22.4, "r²SCAN+rVV10": -22.4, "PBEsol": -21.4, "RPBE": -20.4}, "800 °C": {"r²SCAN": -16.3, "r²SCAN+rVV10": -16.4, "PBEsol": -15.7, "RPBE": -15.1}}, "activation energy at 400 °C, eV": {"r²SCAN": 2.18, "r²SCAN+rVV10": 2.18, "PBEsol": 2.05, "RPBE": 1.92}, "log₁₀ D₀ at 400 °C, with D₀ in m²/s": {"r²SCAN": -6.1, "r²SCAN+rVV10": -6.1, "PBEsol": -6.1, "RPBE": -6.1}}, "diffusivity in the slowest direction": {"direction, in r²SCAN at 400 °C": "along [0 0 1]", "log₁₀ D, with D in m²/s": {"100 °C": {"r²SCAN": -48.7, "r²SCAN+rVV10": -48.9, "PBEsol": -45.8, "RPBE": -43.7}, "400 °C": {"r²SCAN": -29.5, "r²SCAN+rVV10": -29.6, "PBEsol": -27.9, "RPBE": -26.7}, "800 °C": {"r²SCAN": -20.6, "r²SCAN+rVV10": -20.7, "PBEsol": -19.6, "RPBE": -18.9}}, "activation energy at 400 °C, eV": {"r²SCAN": 3.18, "r²SCAN+rVV10": 3.2, "PBEsol": 2.98, "RPBE": 2.81}, "log₁₀ D₀ at 400 °C, with D₀ in m²/s": {"r²SCAN": -5.6, "r²SCAN+rVV10": -5.6, "PBEsol": -5.6, "RPBE": -5.6}}, "log₁₀ of the permeability in the fastest direction, in atoms m⁻¹ s⁻¹": {"under Br₂": {"100 °C": {"r²SCAN": -97.4, "r²SCAN+rVV10": -95.7, "PBEsol": -87.7, "RPBE": -92.9}, "400 °C": {"r²SCAN": -46.3, "r²SCAN+rVV10": -45.4, "PBEsol": -41.0, "RPBE": -43.8}, "800 °C": {"r²SCAN": -22.6, "r²SCAN+rVV10": -22.0, "PBEsol": -19.3, "RPBE": -21.0}}, "under HBr and H₂": {"100 °C": {"r²SCAN": -105.1, "r²SCAN+rVV10": -103.3, "PBEsol": -95.3, "RPBE": -99.7}, "400 °C": {"r²SCAN": -50.8, "r²SCAN+rVV10": -49.8, "PBEsol": -45.4, "RPBE": -47.8}, "800 °C": {"r²SCAN": -25.6, "r²SCAN+rVV10": -24.9, "PBEsol": -22.2, "RPBE": -23.7}}}}, "the lowest form, in r²SCAN": {"form": "The guest lies 1.54 Å from the nearest site, which is one of Al. Sites with no atom of their own within 0.7 Å: Al (1.5 Å from the guest), Al (1.5 Å from the guest). An atom of Al (2.3 Å from the guest) lies off the sites, or shares one. An atom of Al (2.3 Å from the guest) lies off the sites, or shares one.", "guest's nearest atoms' distances, Å": {"Al": [2.26, 2.26], "Ru": [2.34, 2.34, 2.34, 2.34]}, "guest's Bader charge, e": -0.81, "guest's Bader volume, Å³": 16.1, "quanta of the guest's vibrations, meV": [31, 33, 35], "relaxation volume, Å³": 29.1, "strain energy of the fixed cell, eV": 0.31, "atoms around the guest (x y z from it, Å)": "Al 0.00 2.26 0.00; Al 0.00 -2.26 0.00; Ru -1.62 0.00 -1.69; Ru 1.62 0.00 -1.69; Ru -1.62 0.00 1.69; Ru 1.62 0.00 1.69; Al 0.00 1.63 -2.85; Al 0.00 -1.63 -2.85; Al 0.00 1.63 2.85; Al 0.00 -1.63 2.85; Al -3.10 1.60 0.00; Al 3.10 1.60 0.00; Al -3.10 -1.60 0.00; Al 3.10 -1.60 0.00"}, "the highest saddle for travel within the (0 0 1) plane, in r²SCAN": {"on a hop in which": "the guest moves 1.15 Å", "form": "The guest lies 1.23 Å from the nearest site, which is one of Ru. Site with no atom of its own within 0.7 Å: Ru (1.2 Å from the guest). An atom of Ru (2.2 Å from the guest) lies off the sites, or shares one.", "guest's nearest atoms' distances, Å": {"Al": [2.23, 2.25, 2.46, 2.46, 2.72], "Ru": [2.24]}, "guest's Bader charge, e": -1.24, "guest's Bader volume, Å³": 18.8, "quanta of the guest's vibrations across the path, meV": [27, 41], "relaxation volume, Å³": 31.2, "strain energy of the fixed cell, eV": 0.36, "atoms around the guest (x y z from it, Å)": "Al 0.31 0.31 -2.18; Ru 0.49 0.49 2.13; Al -1.58 -1.58 -0.26; Al 2.03 -1.39 -0.17; Al -1.39 2.03 -0.17; Al 1.92 1.92 -0.09; Ru 0.28 -2.77 1.17; Ru -2.77 0.28 1.17; Al -2.82 0.30 -1.73; Al 0.30 -2.82 -1.73; Al -1.38 -1.38 2.76"}, "the highest saddle for travel in all three dimensions, in r²SCAN": {"on a hop in which": "the guest moves 2.08 Å and an atom of Al moves 1.03 Å", "form": "The guest lies 1.54 Å from the nearest site, which is one of Al.", "guest's nearest atoms' distances, Å": {"Al": [2.16, 2.31, 2.73, 2.76], "Ru": [2.2, 2.2]}, "guest's Bader charge, e": -0.97, "guest's Bader volume, Å³": 17.0, "quanta of the guest's vibrations across the path, meV": [35, 43], "relaxation volume, Å³": 32.2, "strain energy of the fixed cell, eV": 0.38, "atoms around the guest (x y z from it, Å)": "Al 0.00 -1.28 1.74; Ru -2.03 0.78 -0.33; Ru 2.03 0.78 -0.33; Al 0.00 -1.31 -1.91; Al 0.00 2.39 1.33; Al 0.00 2.29 -1.54; Ru -1.57 -2.40 -0.26; Ru 1.57 -2.40 -0.26; Ru -1.55 0.65 2.76; Ru 1.55 0.65 2.76"}, "path": {"about": "These hops can be repeated without end, with any steps between forms that differ by under 0.35 Å, which are taken to have no barrier and aren't listed. Energies here are r²SCAN's with the quicker settings, which can be 0.1 eV or more off, over form A, which is the lowest. A form with no energy wasn't fully relaxed in DFT, and its shape may be a learned potential's. A is in none of these hops, so the barrier includes their forms' height over it, and reaching them from A may cost more.", "forms": {"A": {"energy, eV": 0.0, "form": "The guest lies 1.54 Å from the nearest site, which is one of Al. Sites with no atom of their own within 0.7 Å: Al (1.5 Å from the guest), Al (1.5 Å from the guest). An atom of Al (2.3 Å from the guest) lies off the sites, or shares one. An atom of Al (2.3 Å from the guest) lies off the sites, or shares one.", "guest's nearest atoms' distances, Å": {"Al": [2.26, 2.26], "Ru": [2.34, 2.34, 2.34, 2.34]}}, "B": {"energy, eV": null, "form": "The guest lies 1.31 Å from the nearest site, which is one of Ru. Site with no atom of its own within 0.7 Å: Ru (1.3 Å from the guest). An atom of Ru (2.2 Å from the guest) lies off the sites, or shares one.", "guest's nearest atoms' distances, Å": {"Ru": [2.18, 2.46], "Al": [2.26, 2.26, 2.35]}}}, "hops": [{"from": "B", "to": "B", "in which": "the guest moves 1.15 Å", "top, eV": 2.11}, {"from": "B", "to": "B", "in which": "the guest moves 1.45 Å", "top, eV": 2.12}]}, "notes_on_the_results": {"doubts": ["The fixed cell holds 0.31 eV of strain with the lowest interstitial, and in a larger one its energy would probably be lower by half of that or more.", "The fixed cell holds 0.36 eV of strain with the highest saddle, and in a larger one its energy would probably be lower by half of that or more.", "The fixed cell holds 0.38 eV of strain with the highest saddle of a further direction, and in a larger one its energy would probably be lower by half of that or more."]}, "run_times": ["a perfect crystal, relaxed in r²SCAN in VASP, 4 runs (1 to 5 atoms): 50 to 1,360 s each on 32 vCPUs (AMD EPYC).", "a perfect crystal, relaxed in PBEsol in VASP, 3 runs (1 to 5 atoms): 27 to 375 s each on 32 vCPUs (AMD EPYC).", "a perfect crystal, relaxed in RPBE in VASP, 3 runs (1 to 5 atoms): 27 to 685 s each on 32 vCPUs (AMD EPYC).", "a perfect crystal, relaxed in r²SCAN+rVV10 in VASP, 3 runs (1 to 5 atoms): 52 to 811 s each on 32 vCPUs (AMD EPYC, Intel Xeon).", "a reference gas, relaxed in r²SCAN in VASP, with its vibrations, 3 runs (2 atoms): 171 to 225 s each on 16 vCPUs (AMD EPYC).", "a reference gas, relaxed in PBEsol in VASP, with its vibrations, 3 runs (2 atoms): 78 to 195 s each on 16 vCPUs (AMD EPYC).", "a reference gas, relaxed in RPBE in VASP, with its vibrations, 3 runs (2 atoms): 80 to 177 s each on 16 vCPUs (AMD EPYC).", "a reference gas, relaxed in r²SCAN+rVV10 in VASP, with its vibrations, 3 runs (2 atoms): 389 to 766 s each on 16 vCPUs (AMD EPYC).", "single points in r²SCAN and r²SCAN+rVV10 in VASP, with Bader charges by critic2, and r²SCAN's levels on the fine mesh, 8 runs (125 to 126 atoms): 3,162 to 8,317 s each on 32 vCPUs (AMD EPYC, Intel Xeon).", "a PBEsol single point in VASP, on the coarse mesh, 8 runs (125 to 126 atoms): 555 to 935 s each on 16 vCPUs (AMD EPYC, Intel Xeon).", "a RPBE single point in VASP, on the coarse mesh, 8 runs (125 to 126 atoms): 764 to 1,156 s each on 16 vCPUs (AMD EPYC, Intel Xeon).", "a search for forms and paths with the learned potential PET-MAD-S 1.6, which only proposes structures (126 atoms): 637 s on 8 vCPUs (Intel Xeon).", "a search for forms and paths with the learned potential PET-OMat-S 1.0, which only proposes structures (126 atoms): 463 s on 8 vCPUs (AMD EPYC).", "the choice of the next runs, with any further paths from the learned potential PET-MAD-S 1.6, 5 runs: 1 to 4 s each on 4 vCPUs (AMD EPYC, Intel Xeon).", "a r²SCAN single point in VASP, to screen a proposed structure, 17 runs (126 atoms): 461 to 973 s each on 16 vCPUs (AMD EPYC, Intel Xeon).", "a r²SCAN relaxation in VASP, with the guest's force constants (126 atoms): 2,113 s on 32 vCPUs (AMD EPYC).", "a r²SCAN search for a saddle in VASP, with the guest's force constants and a descent to its ends, 6 runs (126 atoms): 3,269 to 13,616 s each on 32 vCPUs (AMD EPYC, Intel Xeon).", "PBEsol single points in VASP, with and without spin, 2 runs (126 atoms): 1,404 to 1,480 s each on 16 vCPUs (AMD EPYC)."]}